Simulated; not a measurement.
{"property": "binding of a point defect to a dislocation", "host": "Ta", "host_structure": "bcc", "dislocation": "1/2⟨111⟩ 71° mixed dislocation", "burgers_vector": "1/2⟨111⟩, 2.84 Å long", "line": "⟨111⟩", "glide_plane": "{110}", "defect": "Ga in place of Ta", "series": ["Substitutes for Ta, and its vacancy, at the 1/2⟨111⟩ 71° mixed dislocation in Ta, by defect", "Ga in place of Ta at the dislocations of Ta, by dislocation", "Substitutional Ga at the 1/2⟨111⟩ 71° mixed dislocation in bcc elements, by host"], "definition": "The defect's energy in the perfect crystal less that at its best place found at the core, each over the same cell without it, so that a positive value means attraction. The defect is defined by the atoms added and removed, and may take any shape.", "cell": "A periodic cell of 414 atoms, 8.5 Å long along the line, has two straight dislocations of opposite sign. Each lies 19 Å from the nearest other, and the cell was strained to cancel its mean normal stresses across the line, which leaves shear stresses of up to 0.2 GPa. One dislocation takes the defect.", "method": "Plane-wave PAW DFT in our DFT code, at 0 K, with no vibrations or spin–orbit coupling. Every run has a cutoff of 330 eV (the middle of its fade, and below the program's default for many elements), with our DFT code's larger frozen core for Ta, and Gaussian smearing of 0.25 eV. PBEsol relaxed the structures, at its own lattice. The values in r²SCAN and RPBE are single points on those, scaled to each one's own volume. Each supercell's energy follows our DFT code's search for lower electronic states, magnetic ones included. The reference is a perfect supercell of 216 atoms with the same length along the line. Forces are under 0.02 eV/Å, with the atoms over 11 Å across the line from the defect held, on a 1×1×2 k-mesh that is shifted by a quarter step. Half-shifted meshes of 2×2×7 and 3×3×7 in the two cells, run from the same moments with no new search, change PBEsol's binding by -0.01 eV, which is added to each method's value. They also decide between places within 0.08 eV.", "search": "At the core the learned potential PET-MAD made 33 relaxations, from unlike sites and from random leaps. DFT relaxed 5 structures: the lowest of those and some sites picked for their strain or bonding. The perfect crystal was searched likewise, with 1 in DFT.", "known_errors": "This kind of calculation narrowly missed its check against measurements. r²SCAN gave 9 of 13 bindings within a factor of 1.5 (median error 18%), while H in Al, N in Fe, O in Ta and Ag in Al were 36 to 70% too weak. Differences between like cases had 13 of 16 signs right, but a median error of 53%, where 50% was allowed. That covers only the hosts Al, Fe, Ni, Cu, Ag, Ta and W. In a test with embedded-atom potentials, this cell bound a vacancy 14% more strongly in W and 15% more strongly in Fe than a cell over twice as wide. In 5 DFT repeats, a line at least half as long again changed the binding by 0.015 eV (3%) on average. In 11 random cases, a search twice as wide and from another seed changed none by over 0.03 eV (3%). On nine bindings in Al, Cu, Mo and W, eight of them in smaller cells, r²SCAN in VASP differed by 0.012 eV (2%) on average, and by at most 0.035 eV (9%). On 27 in Al, Nb and Ta it differed by 0.029 eV (4%) on average, and most for Fe, whose moments differed too: by 0.12 eV (14%) in Ta, and by 0.23 eV in Nb, where our DFT code found no binding. In 58 tests of r²SCAN, PBEsol and RPBE on small cells, these settings gave forces within 0.5% of those at 600 eV with the default cores.", "binding_energy_eV": {"PBEsol": 0.7, "r²SCAN": 0.75, "RPBE": 0.68}, "agreement": "All find attraction. They span 0.07 eV, or 10% of their mean size.", "by_place": {"about": "PBEsol's binding at each unlike place that it relaxed, on the relaxations' mesh, plus the finer meshes' change of the best place's binding. So the other rows can be 0.1 eV off.", "columns": ["x from the core's middle (Å)", "y", "the clean site's volume (% over the crystal's)", "nearest atoms", "binding (eV)"], "rows": [[-1.2, -0.7, -4.4, "11 Ta at 2.58–3.14 Å", 0.7], [1.3, -0.7, -4.3, "11 Ta at 2.58–3.12 Å", 0.7], [-3.8, -0.6, -1.4, "11 Ta at 2.60–3.19 Å", 0.35], [-2.6, -12.3, -0.2, "14 Ta at 2.83–3.30 Å", 0.02, "between the dislocations"], [-1.6, 1.9, 9.8, "11 Ta at 2.76–3.37 Å", -0.06]]}, "structures_in_PBEsol": {"about": "Of the main states. Atoms are given in Å from the guest, with z along the line, and at the core y normal to {110}. The crystal's nearest neighbours are 2.84 Å apart. A Löwdin charge depends on its basis, and suits only a comparison of the two places.", "clean_core": {"atoms_unlike_the_crystal's_by_common_neighbour_analysis_in_2.84_ang_of_line": {"other": 4}}, "at_the_core": {"ang_from_the_core's_middle": 1.4, "side": "the extra half-plane's (compressed)", "clean_site's_Voronoi_volume_percent_over_the_crystal's": -4.4, "nearest_atoms": "11 Ta at 2.58–3.14 Å", "ang_off_its_site": 0.11, "host_atoms_that_moved_over_0.3_bonds": 0, "Lowdin_charge_e": -0.76, "moment_added_to_the_cell_muB": 0.0, "atoms": ["Ga 0.00 0.00 0.00", "Ta -2.40 0.29 -0.89", "Ta 2.36 0.16 1.07", "Ta 1.25 -2.32 -0.88", "Ta -1.30 -2.23 1.06", "Ta 0.01 0.09 -2.80", "Ta 0.08 0.09 2.81", "Ta -0.22 2.51 1.35", "Ta 2.34 0.14 -1.71", "Ta -0.19 2.52 -1.46", "Ta -2.35 0.28 1.93", "Ta -1.31 -2.22 -1.79", "Ta 1.26 -2.31 1.96", "Ta 2.89 2.61 -0.24", "Ta -3.18 2.70 0.31"]}, "in_the_perfect_crystal": {"nearest_atoms": "14 Ta at 2.84–3.29 Å", "ang_off_its_site": 0.0, "host_atoms_that_moved_over_0.3_bonds": 0, "Lowdin_charge_e": -0.78, "moment_added_to_the_cell_muB": 0.0, "atoms": ["Ga 0.00 0.00 0.00", "Ta 0.00 0.00 2.84", "Ta 0.00 0.00 -2.84", "Ta 1.35 -2.33 -0.96", "Ta -1.35 2.33 0.95", "Ta -2.69 0.01 -0.95", "Ta 2.69 0.00 0.95", "Ta -1.35 -2.33 0.96", "Ta 1.35 2.33 -0.96", "Ta -1.34 -2.32 -1.89", "Ta 1.34 2.32 1.89", "Ta 1.34 -2.32 1.89", "Ta -1.33 2.32 -1.89", "Ta -2.68 0.00 1.90", "Ta 2.68 0.00 -1.90"]}}, "run_times": ["PBEsol relaxation of the host alone in the dipole's cell, with a search for lower electronic states, in our DFT code (414 atoms): 94 s on one H200.", "a search of a defect's sites and shapes, with the learned potential PET-MAD, 2 runs (216 to 414 atoms): 68 to 173 s each on 16 vCPUs (AMD EPYC).", "PBEsol relaxation of the defect in the dipole's cell, with a search for lower electronic states, in our DFT code, 5 runs (414 atoms): 87 to 94 s each on one H100.", "PBEsol single point of the host alone in the dipole's cell, on a finer mesh, in our DFT code (414 atoms): 33 s on one H200.", "PBEsol single point of the defect in the dipole's cell, on a finer mesh, in our DFT code, 2 runs (414 atoms): 29 to 30 s each on one H100.", "r²SCAN single point of the defect in the dipole's cell, with a search for lower electronic states, in our DFT code (414 atoms): 124 s on one H100.", "r²SCAN single point of the host alone in the dipole's cell, with a search for lower electronic states, in our DFT code (414 atoms): 128 s on one H100.", "RPBE single point of the defect in the dipole's cell, with a search for lower electronic states, in our DFT code (414 atoms): 69 s on one H100.", "RPBE single point of the host alone in the dipole's cell, with a search for lower electronic states, in our DFT code (414 atoms): 69 s on one H200.", "PBEsol relaxation of the host alone in the perfect supercell, with a search for lower electronic states, in our DFT code (216 atoms): 680 s on 16 vCPUs (AMD EPYC).", "PBEsol relaxation of the defect in the perfect supercell, with a search for lower electronic states, in our DFT code (216 atoms): 29 s on one H100.", "PBEsol single point of the host alone in the perfect supercell, on a finer mesh, in our DFT code (216 atoms): 20 s on one H200.", "PBEsol single point of the defect in the perfect supercell, on a finer mesh, in our DFT code (216 atoms): 19 s on one H100.", "r²SCAN single point of the defect in the perfect supercell, with a search for lower electronic states, in our DFT code (216 atoms): 42 s on one H100.", "r²SCAN single point of the host alone in the perfect supercell, with a search for lower electronic states, in our DFT code (216 atoms): 1,587 s on 16 vCPUs (AMD EPYC).", "RPBE single point of the defect in the perfect supercell, with a search for lower electronic states, in our DFT code (216 atoms): 25 s on one H100.", "RPBE single point of the host alone in the perfect supercell, with a search for lower electronic states, in our DFT code (216 atoms): 688 s on 16 vCPUs (AMD EPYC)."]}